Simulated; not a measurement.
{"series": "Ordered monolayers: R = octadecyl; bare Ag(111); 3.47 molecules per nm²", "what_changes": "the head", "about": "These values are gathered from the members' own records, and the series may have further members that aren't given here. A pair of members is compared in the methods that have both. The methods disagree on it if two put it in opposite orders, each by more than any stated margin, and it's otherwise too close to tell if one is within that margin. Signs are counted likewise. A percentage is null where the mean size is within the margin. Agreement between methods doesn't show that they're right.", "quantities": [{"quantity": "the energy of the equation, per molecule, in eV", "methods_and_checks": ["Plane-wave PAW DFT in VASP 6.6.1, at 0 K with no vibrations. rev-vdW-DF2 relaxed the structures, and r²SCAN+rVV10, optB88-vdW and BEEF-vdW are single points on those. These calculations missed our marks against measured monolayers, as their changes of work function are off by 69 to 87%, mostly too negative, and their energies are unchecked. A second, harder search of 55 random layers found a packing over 0.1 eV lower for 3 of them, by up to 0.3 eV (16%). It moved their changes of work function, which depend strongly on the packing, by about 0.14 eV (12%) on average, and by up to 1.6 eV."], "members": [{"member": "R–PO(OH)₂ → RPO₃* + H₂", "rev-vdW-DF2": -1.29, "r²SCAN+rVV10": -1.6, "optB88-vdW": -2.1, "BEEF-vdW": -1.02}, {"member": "R–PO(OH)₂ → RPO₃H* + ½ H₂", "rev-vdW-DF2": -2.51, "r²SCAN+rVV10": -2.78, "optB88-vdW": -3.26, "BEEF-vdW": -1.92}, {"member": "R–SO₃H → RSO₃* + ½ H₂", "rev-vdW-DF2": -2.22, "r²SCAN+rVV10": -2.48, "optB88-vdW": -2.98, "BEEF-vdW": -1.81}], "agreement": {"margin": 0.1, "all methods": {"on_each_member's_sign": {"agree": 3, "disagree": 0}, "on_each_pair's_order": {"agree": 3, "disagree": 0}}, "r²SCAN+rVV10 against rev-vdW-DF2": {"on_each_member's_sign": {"agree": 3, "disagree": 0}, "on_each_pair's_order": {"agree": 3, "disagree": 0}, "mean_difference": -0.28, "mean_absolute_difference_as_percent_of_the_mean_size": 14.0, "mean_absolute_difference_in_changes_between_members_as_percent_of_their_mean_size": 4.1}, "optB88-vdW against rev-vdW-DF2": {"on_each_member's_sign": {"agree": 3, "disagree": 0}, "on_each_pair's_order": {"agree": 3, "disagree": 0}, "mean_difference": -0.773, "mean_absolute_difference_as_percent_of_the_mean_size": 38.5, "mean_absolute_difference_in_changes_between_members_as_percent_of_their_mean_size": 4.9}, "BEEF-vdW against rev-vdW-DF2": {"on_each_member's_sign": {"agree": 3, "disagree": 0}, "on_each_pair's_order": {"agree": 3, "disagree": 0}, "mean_difference": 0.423, "mean_absolute_difference_as_percent_of_the_mean_size": 21.1, "mean_absolute_difference_in_changes_between_members_as_percent_of_their_mean_size": 26.2}}}, {"quantity": "the change of work function, in eV", "methods_and_checks": ["Plane-wave PAW DFT in VASP 6.6.1, at 0 K with no vibrations. rev-vdW-DF2 relaxed the structures, and r²SCAN+rVV10, optB88-vdW and BEEF-vdW are single points on those. These calculations missed our marks against measured monolayers, as their changes of work function are off by 69 to 87%, mostly too negative, and their energies are unchecked. A second, harder search of 55 random layers found a packing over 0.1 eV lower for 3 of them, by up to 0.3 eV (16%). It moved their changes of work function, which depend strongly on the packing, by about 0.14 eV (12%) on average, and by up to 1.6 eV."], "members": [{"member": "R–PO(OH)₂ → RPO₃* + H₂", "rev-vdW-DF2": 0.1, "r²SCAN+rVV10": 0.26, "optB88-vdW": 0.14, "BEEF-vdW": 0.39}, {"member": "R–PO(OH)₂ → RPO₃H* + ½ H₂", "rev-vdW-DF2": -0.6, "r²SCAN+rVV10": -0.56, "optB88-vdW": -0.56, "BEEF-vdW": -0.41}, {"member": "R–SO₃H → RSO₃* + ½ H₂", "rev-vdW-DF2": 0.71, "r²SCAN+rVV10": 0.78, "optB88-vdW": 0.76, "BEEF-vdW": 0.91}], "agreement": {"margin": 0.3, "all methods": {"on_each_member's_sign": {"agree": 2, "disagree": 0, "too_close_to_tell": 1}, "on_each_pair's_order": {"agree": 3, "disagree": 0}}, "r²SCAN+rVV10 against rev-vdW-DF2": {"on_each_member's_sign": {"agree": 2, "disagree": 0, "too_close_to_tell": 1}, "on_each_pair's_order": {"agree": 3, "disagree": 0}, "mean_difference": 0.09, "mean_absolute_difference_as_percent_of_the_mean_size": 19.1, "mean_absolute_difference_in_changes_between_members_as_percent_of_their_mean_size": 9.2}, "optB88-vdW against rev-vdW-DF2": {"on_each_member's_sign": {"agree": 2, "disagree": 0, "too_close_to_tell": 1}, "on_each_pair's_order": {"agree": 3, "disagree": 0}, "mean_difference": 0.0433, "mean_absolute_difference_as_percent_of_the_mean_size": 9.2, "mean_absolute_difference_in_changes_between_members_as_percent_of_their_mean_size": 0.8}, "BEEF-vdW against rev-vdW-DF2": {"on_each_member's_sign": {"agree": 2, "disagree": 0, "too_close_to_tell": 1}, "on_each_pair's_order": {"agree": 3, "disagree": 0}, "mean_difference": 0.227, "mean_absolute_difference_as_percent_of_the_mean_size": 48.2, "mean_absolute_difference_in_changes_between_members_as_percent_of_their_mean_size": 7.6}}}]}